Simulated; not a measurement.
{"property": "local vibrational modes of a defect", "host": "4H-SiC", "formula": "SiC", "defect": "P on a site of C paired with a vacancy of C", "symbol": "P_C–v_C", "charge": "+1", "space_group_of_the_host": "P6_3mc", "series": ["Local modes of P on a site of C paired with another defect, in 4H-SiC", "Local modes of P_C–v_C in 4H-SiC, by charge", "Local modes of P_C–v_C(+1) across hosts"], "method": "Every value is calculated by DFT, and not measured, in the plane-wave PAW program VASP 6.6.1, and is in the meta-GGA r²SCAN unless it's under another method's name. The cell has 96 sites, on the lattice of r²SCAN in our DFT code, with one mean-value k-point, a cutoff of 500 eV and the PAW files C_GW_new, P_GW and Si. Its charge has a uniform background, and its forces no correction for that. Each run began with a rough one in PBEsol, from neutral atoms, whose mismatch in charge can set off a BRMIX warning there. The form and spin that it starts from were the lowest at this charge in HSE06, in a search of many sites, shapes and spins in our DFT code, on an earlier build, in which this charge is stable for some Fermi levels. That leaves out states whose carrier spreads into the host's bands. Such a search misses a lower form in about 4% of cases. r²SCAN relaxed that start, and moved the light atom (P#1) by ±0.02 Å along three axes. The other force constants began as the perfect supercell's in r²SCAN, with guessed springs for new bonds. Those that a local mode needs were then calculated, by further moves along it, until at least 95% of it lay along calculated moves. That analysis is by our own code. To compare methods, the screened hybrid HSE06 and the GGAs PBEsol and RPBE were each set to relax the defect in that cell, and to move one light atom there along its stiffest axis. All keep that one lattice. Each method's own would change its values. There is no dispersion term, spin–orbit coupling, temperature or zero-point expansion of the lattice.", "lab_check": "For modes of heavier atoms, r²SCAN passed a check against 45 measured lines in semiconductors, with none in an oxide. It found no mode for one. Its harmonic values of the rest were 2.0% off on average and 9% at worst, and its changes between defects in one host were 8% off, with the right sign in 269 of the 270 that were over 3%. HSE06 was about 2% off, and PBEsol and RPBE 3 to 4% too low. Over both H and heavier atoms, 45 isotope shifts were 4.6% off. Most of the measured lines were read in abstracts, reviews and tables, and no mode in a gap of the host's bands was among them.", "known_error": "In 95 defects in oxides, nitrides and other crystals with wide gaps, a cell of about twice this size changed local modes by 0.5% on average and 2.6% at most, but for one that relaxed otherwise. A 2×2×2 k-mesh changed those of about 120 defects by 0.2% on average and 3% at most. Harder PAW files at 950 eV changed 115 defects' modes by 0.5% on average and 7% at most. Moving every atom changed three defects' by at most 0.2%. A mode near a band's edge can count as local in one cell and not in another, and one can be missed if it's weakly localised, above all in a gap, or if it lies mostly on a displaced neighbour. Under 1,000 cm⁻¹ HSE06's values, which come from its forces, are now and then rough. ", "definitions": "A local mode here lies outside the perfect crystal's phonon bands (over 1% above their top, or in a gap and 2.5% clear of them), and has at least 30% of its kinetic energy on the light atoms and their neighbours. The defect's other atoms may have modes of their own, which are given apart, and only where they were calculated and lie over 2% above the bands. The point group is that of the atoms within about 3 Å of the defect, to 0.05 Å. Modes that it makes degenerate are given as one, at their mean, since the cell's shape and its k-points can split them, and can lower the point group too. Wavenumbers are harmonic unless they're called anharmonic, and are for each element's commonest isotope. Whether a mode shows in infrared absorption or Raman scattering isn't calculated. A light atom's force constants and own wavenumbers are with every other atom held, along its three principal axes, and aren't lines of a spectrum. Its quartiles are those of the wavenumbers among which its kinetic energy along that axis is shared once all atoms move. Inside the host's bands these are rough, since they rest mostly on the perfect crystal's force constants, and are no sharp lines. A small v is a vacancy.", "structure_in_r²SCAN": {"shape": "One P lies on a 4-fold site of C, with 4 Si at 2.15 to 2.24 Å. A 4-fold site of C is empty, 2.87 Å from the P. Of the host's other atoms, these have drawn together: Si–Si from 3.08 to 2.49 Å.", "point_group": "Cs", "atoms_Å": {"P#1": "0.000 0.000 0.000", "Si#2": "1.683 0.958 0.932", "Si#3": "-0.052 -2.005 0.848", "Si#4": "-1.769 0.946 0.859", "Si#5": "-0.010 -0.011 -2.244"}, "largest_force_left_eV/Å": 0.009}, "electrons_in_r²SCAN": {"net_spin_μB": 0, "least_gap_within_one_spin_at_the_k_point_eV": 1.69, "energies_of_other_net_spins_above_it_unrelaxed_eV": {"2 μB": 1.32}}, "top_of_the_host's_phonon_bands_in_r²SCAN": "956 cm⁻¹, from the force constants of a perfect cell of 160 sites. Those lack the long-range field of the longest longitudinal optical waves, which may lie higher, or in a gap. Without that field a gap among the optical bands can also close, and a mode in it then isn't listed.", "local_modes": "In r²SCAN none was found about P#1, whose motion is shared among the host's own modes, or only weakly localised.", "light_atoms_in_r²SCAN": [{"atom": "P#1", "neighbours_Å": {"Si#2": 2.149, "Si#3": 2.177, "Si#4": 2.182, "Si#5": 2.244}, "principal_axes": [{"axis": "0.78 0.43 0.45", "force_constant_eV/Å²": 24.9, "own_wavenumber_cm⁻¹": 467, "quartiles_cm⁻¹": [260, 470, 600]}, {"axis": "0.46 -0.89 0.04", "force_constant_eV/Å²": 22.9, "own_wavenumber_cm⁻¹": 449, "quartiles_cm⁻¹": [270, 410, 580]}, {"axis": "0.41 0.17 -0.89", "force_constant_eV/Å²": 20.8, "own_wavenumber_cm⁻¹": 427, "quartiles_cm⁻¹": [240, 410, 530]}]}], "own_wavenumber_of_P#1_along_its_stiffest_axis": {"by_method_cm⁻¹": {"r²SCAN": 467, "HSE06": 467, "PBEsol": 450, "RPBE": 457}, "methods'_range_as_%_of_their_mean": 3.7}, "bonds_by_method_Å": {"mean from P#1 to Si#2, Si#3 and Si#4": {"r²SCAN": 2.169, "HSE06": 2.173, "PBEsol": 2.175, "RPBE": 2.174}}, "host_crystal": {"primitive_cell_Å": ["3.0779 0.0000 0.0000", "-1.5390 2.6655 0.0000", "0.0000 0.0000 10.0772"], "supercell_matrices": {"96 sites": [[4, 2, 0], [-2, 2, 0], [1, 2, 1]]}}, "run_times": ["r²SCAN relaxation, force constants and local modes, in VASP, in the small cell (95 atoms): 993 s on 16 vCPUs (Intel Xeon).", "HSE06 relaxation and displacements, in VASP, in the small cell (95 atoms): 618 s on 32 vCPUs (Intel Xeon).", "PBEsol relaxation and displacements, in VASP, in the small cell (95 atoms): 134 s on 16 vCPUs (AMD EPYC).", "RPBE relaxation and displacements, in VASP, in the small cell (95 atoms): 162 s on 16 vCPUs (AMD EPYC).", "r²SCAN single point at another spin, in VASP, in the small cell (95 atoms): 132 s on 16 vCPUs (AMD EPYC)."]}